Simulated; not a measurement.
{"material": "P3₁21 Te(10-10) on P4mm PbTiO₃(210)", "family": "junctions of semiconductors and insulators", "design": {"substrate": "PbTiO3", "film": "Te", "fit": 1}, "method": "One abrupt interface between two stoichiometric slabs in vacuum, at 0 K, with the film strained to the substrate. Indices are on the axes of each space group's standard setting. Each crystal was relaxed beforehand in r²SCAN+rVV10 in VASP. The learned potential PET-MAD ranked its faces and endings, and with D3 chose the arrangement, and but for magnetic metals and some other magnets set the film's thinning and inner displacements and each slab's far face, which DFT holds as they are. r²SCAN+rVV10 in our DFT code (PAW, 480 eV, dipole correction) relaxed up to 6 Å on each side of the interface, and the same atoms of each slab alone, for up to three pairs of endings. The values are those of the pair with the highest work of separation less the cost of its two cuts, which is the potential's less what the bare slabs gain in DFT. Band edges are those of the unstrained bulk crystals in HSE06, plus any spin–orbit shift from r²SCAN in VASP, lined up by the atoms' potentials in each slab's middle, and followed to the interface along any field there.", "check_against_measurements": {"summary": "The valence offsets were compared with published measurements on 103 pairs, whatever face was measured, and the conduction offsets on 40, many of them derived from measured gaps. They were 0.91 and 0.93 eV off (root mean square). Half of the valence offsets were within 0.38 eV, but 19 missed by over 1 eV, and the worst by 3.9 eV. Sorted afterwards, those with a face that is said to be made neutral by a partly filled plane, or with a warning of a field, did no better than predicting no change, and those with a gap of over 6 eV were about 1.2 eV off. The work and the dipole are unchecked. About a fifth of the library was added after this comparison: most of its magnets, ordered alloys and semimetals, every crystal of over 24 atoms, and those with Pr, Nd or a noble gas.", "properties": {"valence offset": {"bar": "missed, with a mean error in a change of 0.92 eV, against a bar of 0.35 and 1.76 for predicting no change", "least_change_taken_as_resolved": "0.95 eV"}, "conduction offset": {"bar": "missed, with a mean error in a change of 0.70 eV, against a bar of 0.35 and 1.42 for predicting no change", "least_change_taken_as_resolved": "0.95 eV"}}}, "warnings": ["Nothing tests how far the two crystals would react in time, or whether this interface could be grown. Other faces, endings or oxygen contents can give very different values."], "caution": "Some of these results are doubtful; see the notes after them.", "substrate": {"formula": "PbTiO3", "space_group": "P4mm", "lattice_lengths_A": [3.895, 3.895, 4.133], "face": "(210)", "cells_in_the_ending": 1, "outer_planes_before_relaxing": "TiO₂, PbO at 0.9 Å, TiO₂ at 1.7 Å, PbO at 2.6 Å", "on_the_relaxed_bare_face": "each element's outermost atom lies at a depth of 0.0 Å for O, 0.9 Å for Ti and 1.3 Å for Pb", "hse06_gap_eV": 2.86, "r2scan_rvv10_gap_without_spin_orbit_coupling_eV": 2.0, "spin_orbit_coupling_included": true, "bare_ionisation_energy_eV": 6.46, "bare_electron_affinity_eV": 3.6}, "film": {"formula": "Te", "space_group": "P3_121", "lattice_lengths_A": [4.467, 4.467, 5.95], "face": "(10-10)", "cells_in_the_ending": 1, "outer_planes_before_relaxing": "Te, Te at 1.0 Å, Te at 2.1 Å", "note": "The lattice lengths are the unstrained crystal's, and the bare levels the strained film's.", "hse06_gap_eV": 0.41, "r2scan_rvv10_gap_without_spin_orbit_coupling_eV": 0.34, "spin_orbit_coupling_included": true, "bare_ionisation_energy_eV": 4.73, "bare_electron_affinity_eV": 4.32}, "fit": "4 cells of Te(10-10) on 3 of PbTiO₃(210), with [1-210] along [1-20], in 108.0 Å² and 237 atoms; the film is strained by +4.2% and −2.5% in the plane and −2.2% along its normal", "values": {"valence_offset_eV": 1.46, "conduction_offset_eV": -0.99, "work_of_separation_J_per_m2": 0.49, "shortest_distance_across_A": 2.18, "interface_dipole_eV": -0.27, "alignment": "straddling (type I), with the lower conduction edge in Te and the higher valence edge in Te"}, "standard_errors": {}, "definitions": {"valence_offset_eV": "The film's valence edge less the substrate's.", "conduction_offset_eV": "The film's conduction edge less the substrate's.", "work_of_separation_J_per_m2": "The energy to part the interface into two relaxed slabs, with the film still strained.", "shortest_distance_across_A": "The shortest distance between an atom of the substrate and one of the film.", "interface_dipole_eV": "How far joining raises the film's levels against the substrate's, from where a common vacuum level puts them."}, "search": ["the learned potential PET-MAD, with D3's dispersion, relaxed 64 placings of 2 pairs of endings, and has a work of separation of 0.53 J/m² for this one", "PbTiO₃ ends, before relaxing and in one cell of its face, in TiO₂, PbO at 0.9 Å, TiO₂ at 1.7 Å, PbO at 2.6 Å", "Te ends, before relaxing and in one cell of its face, in Te, Te at 1.0 Å, Te at 2.1 Å", "Te is chiral, and the search may have laid it in either hand"], "other_endings": ["in the same DFT with PbTiO₃ ending in PbO, TiO₂ at 0.9 Å, PbO at 1.7 Å, TiO₂ at 2.6 Å, which ranks 0.18 J/m² behind: valence offset +1.16 eV, conduction offset −1.29 eV, dipole −0.20 eV and work of separation 0.36 J/m², with a bare ionisation energy of 6.09 eV for PbTiO₃ and Te–O nearest across (its joined cell's furthest atom, of Pb, moved 1.42 Å; less sure, for a rearranged joined cell)"], "bonding": "shortest distance across 2.18 Å (Te–O, the film's atom first); contacts within 1.17 times their covalent radii and 0.7 Å of both atoms' shortest: Te–O 0.9 per nm² at 2.18 Å, Te–Ti 1.9 per nm² at 3.02–3.28 Å", "structure": {"cell_A": [[0.0, 8.71, 0.0], [-12.399, 0.0, 0.0], [0.0, 0.0, 56.0]], "symbols": "Pb O Ti O O Pb O Ti O O Pb O Ti O O Pb O Ti O O Pb O Ti O O Pb O Ti O O Pb O Ti O O Pb O Ti O O Pb O Ti O O Pb O Ti O O Pb O Ti O O Pb O Ti O O Pb O Ti O O Pb O Ti O O Pb O Ti O O Pb O Ti O O Pb O Ti O O Pb O Ti O O Pb O Ti O O Pb O Ti O O Pb O Ti O O Pb O Ti O O Pb O Ti O O Pb O Ti O O Pb O Ti O O Pb O Ti O O Pb O Ti O O Pb O Ti O O Pb O Ti O O Pb O Ti O O Pb O Ti O O Pb O Ti O O Pb O Ti O O Te Te Te Te Te Te Te Te Te Te Te Te Te Te Te Te Te Te Te Te Te Te Te Te Te Te Te Te Te Te Te Te Te Te Te Te Te Te Te Te Te Te Te Te Te Te Te Te Te Te Te Te Te Te Te Te Te Te Te Te Te Te Te Te Te Te Te Te Te Te Te Te", "substrate_atoms": 165, "positions_from_the_learned_potential_A": [[-8.04, 5.2, 7.68], [-5.78, 1.32, 7.28], [-6.08, 2.6, 8.44], [-7.9, 2.9, 8.32], [-5.73, 7.06, 8.29], [-8.41, 0.12, 8.47], [-5.78, 4.51, 8.79], [-6.0, 6.26, 9.9], [-7.84, 6.03, 9.86], [-5.75, 1.75, 10.03], [-8.21, 3.52, 11.01], [-5.75, 7.82, 10.93], [-6.06, 0.83, 11.73], [-7.82, 0.87, 11.78], [-5.71, 5.17, 11.7], [-8.25, 6.97, 12.6], [-5.72, 2.61, 12.6], [-6.04, 4.36, 13.47], [-7.82, 4.36, 13.47], [-5.72, 8.71, 13.47], [-8.25, 1.74, 14.34], [-5.72, 6.1, 14.34], [-6.04, 7.84, 15.21], [-7.82, 7.84, 15.21], [-5.72, 3.48, 15.21], [-8.25, 5.23, 16.08], [-5.72, 0.87, 16.08], [-6.04, 2.61, 16.95], [-7.82, 2.61, 16.95], [-5.72, 6.97, 16.95], [-8.25, 0.0, 17.83], [-5.72, 4.36, 17.83], [-6.04, 6.1, 18.7], [-7.82, 6.1, 18.7], [-5.72, 1.74, 18.7], [-8.25, 3.48, 19.57], [-5.72, 7.84, 19.57], [-6.04, 0.87, 20.44], [-7.82, 0.87, 20.44], [-5.72, 5.23, 20.44], [-8.29, 6.95, 21.35], [-5.7, 2.61, 21.35], [-6.03, 4.42, 22.2], [-7.79, 4.37, 22.18], [-5.69, 0.01, 22.13], [-8.2, 1.62, 22.84], [-5.7, 6.12, 22.97], [-6.06, 7.79, 24.01], [-7.87, 7.74, 23.88], [-5.76, 3.59, 24.01], [-8.26, 5.6, 24.92], [-5.81, 0.91, 24.63], [-5.91, 2.5, 25.41], [-7.74, 2.67, 25.76], [-5.83, 6.87, 25.52], [-3.91, 5.2, 7.68], [-1.65, 1.32, 7.28], [-1.95, 2.6, 8.44], [-3.77, 2.9, 8.32], [-1.6, 7.06, 8.29], [-4.28, 0.12, 8.47], [-1.65, 4.51, 8.79], [-1.86, 6.26, 9.9], [-3.7, 6.03, 9.86], [-1.62, 1.75, 10.03], [-4.08, 3.52, 11.01], [-1.62, 7.82, 10.93], [-1.93, 0.83, 11.73], [-3.69, 0.87, 11.78], [-1.58, 5.17, 11.7], [-4.12, 6.97, 12.6], [-1.59, 2.61, 12.6], [-1.9, 4.36, 13.47], [-3.69, 4.36, 13.47], [-1.59, 8.71, 13.47], [-4.12, 1.74, 14.34], [-1.59, 6.1, 14.34], [-1.9, 7.84, 15.21], [-3.69, 7.84, 15.21], [-1.59, 3.48, 15.21], [-4.12, 5.23, 16.08], [-1.59, 0.87, 16.08], [-1.9, 2.61, 16.95], [-3.69, 2.61, 16.95], [-1.59, 6.97, 16.95], [-4.12, 0.0, 17.83], [-1.59, 4.36, 17.83], [-1.9, 6.1, 18.7], [-3.69, 6.1, 18.7], [-1.59, 1.74, 18.7], [-4.12, 3.48, 19.57], [-1.59, 7.84, 19.57], [-1.9, 0.87, 20.44], [-3.69, 0.87, 20.44], [-1.59, 5.23, 20.44], [-4.11, 6.96, 21.36], [-1.57, 2.62, 21.36], [-1.9, 4.42, 22.2], [-3.67, 4.36, 22.19], [-1.58, 0.07, 22.17], [-4.09, 1.61, 22.86], [-1.58, 6.1, 22.98], [-1.89, 7.82, 24.08], [-3.7, 7.74, 23.87], [-1.72, 3.55, 24.15], [-4.02, 5.61, 25.01], [-1.74, 0.92, 24.89], [-2.21, 2.51, 25.55], [-3.97, 2.68, 25.85], [-1.68, 6.81, 25.52], [-12.17, 5.2, 7.68], [-9.91, 1.32, 7.28], [-10.21, 2.6, 8.44], [-12.03, 2.9, 8.32], [-9.86, 7.06, 8.29], [-0.14, 0.12, 8.47], [-9.92, 4.51, 8.79], [-10.13, 6.26, 9.9], [-11.97, 6.03, 9.86], [-9.88, 1.75, 10.03], [-12.35, 3.52, 11.01], [-9.89, 7.82, 10.93], [-10.2, 0.83, 11.73], [-11.95, 0.87, 11.78], [-9.84, 5.17, 11.7], [-12.38, 6.97, 12.6], [-9.86, 2.61, 12.6], [-10.17, 4.36, 13.47], [-11.96, 4.36, 13.47], [-9.86, 8.71, 13.47], [-12.38, 1.74, 14.34], [-9.86, 6.1, 14.34], [-10.17, 7.84, 15.21], [-11.96, 7.84, 15.21], [-9.86, 3.48, 15.21], [-12.38, 5.23, 16.08], [-9.86, 0.87, 16.08], [-10.17, 2.61, 16.95], [-11.96, 2.61, 16.95], [-9.86, 6.97, 16.95], [-12.38, 0.0, 17.83], [-9.86, 4.36, 17.83], [-10.17, 6.1, 18.7], [-11.96, 6.1, 18.7], [-9.86, 1.74, 18.7], [-12.38, 3.48, 19.57], [-9.86, 7.84, 19.57], [-10.17, 0.87, 20.44], [-11.96, 0.87, 20.44], [-9.86, 5.23, 20.44], [-12.39, 6.99, 21.37], [-9.82, 2.62, 21.32], [-10.17, 4.39, 22.22], [-11.95, 4.32, 22.23], [-9.84, 0.03, 22.15], [-0.01, 1.67, 23.0], [-9.86, 6.11, 22.98], [-10.24, 7.86, 24.06], [-12.04, 7.85, 23.84], [-9.81, 3.56, 23.97], [-12.24, 5.47, 24.9], [-9.94, 0.86, 24.76], [-9.61, 2.5, 25.47], [-10.81, 3.03, 26.59], [-10.1, 6.81, 25.51], [-10.68, 1.79, 48.72], [-8.61, 3.46, 47.85], [-6.54, 1.74, 46.78], [-10.61, 3.91, 44.91], [-8.53, 1.26, 43.93], [-6.45, 3.9, 42.93], [-10.59, 1.73, 41.14], [-8.53, 3.44, 40.15], [-6.45, 1.73, 39.15], [-10.59, 3.91, 37.36], [-8.53, 1.26, 36.37], [-6.45, 3.9, 35.37], [-10.59, 1.73, 33.58], [-8.53, 3.44, 32.58], [-6.46, 1.7, 31.59], [-10.38, 3.98, 29.93], [-8.51, 1.43, 28.85], [-6.35, 3.96, 28.03], [-4.48, 1.79, 48.72], [-2.41, 3.46, 47.85], [-0.34, 1.74, 46.78], [-4.41, 3.91, 44.91], [-2.33, 1.26, 43.93], [-0.25, 3.9, 42.93], [-4.39, 1.73, 41.14], [-2.33, 3.44, 40.15], [-0.25, 1.73, 39.15], [-4.39, 3.91, 37.36], [-2.33, 1.26, 36.37], [-0.25, 3.9, 35.37], [-4.39, 1.73, 33.58], [-2.33, 3.44, 32.58], [-0.22, 1.76, 31.57], [-4.27, 3.87, 29.88], [-2.23, 1.18, 28.63], [-0.41, 3.79, 27.58], [-10.68, 6.14, 48.72], [-8.61, 7.81, 47.85], [-6.54, 6.1, 46.78], [-10.61, 8.27, 44.91], [-8.53, 5.62, 43.93], [-6.45, 8.26, 42.93], [-10.59, 6.09, 41.14], [-8.53, 7.8, 40.15], [-6.45, 6.08, 39.15], [-10.59, 8.26, 37.36], [-8.53, 5.62, 36.37], [-6.45, 8.26, 35.37], [-10.59, 6.09, 33.58], [-8.53, 7.8, 32.58], [-6.46, 6.09, 31.59], [-10.53, 8.29, 29.7], [-8.54, 5.73, 28.79], [-6.46, 8.52, 27.81], [-4.48, 6.14, 48.72], [-2.41, 7.81, 47.85], [-0.34, 6.1, 46.78], [-4.41, 8.27, 44.91], [-2.33, 5.62, 43.93], [-0.25, 8.26, 42.93], [-4.39, 6.09, 41.14], [-2.33, 7.8, 40.15], [-0.25, 6.08, 39.15], [-4.39, 8.26, 37.36], [-2.33, 5.62, 36.37], [-0.25, 8.26, 35.37], [-4.39, 6.09, 33.58], [-2.33, 7.8, 32.58], [-0.25, 6.06, 31.56], [-4.43, 8.32, 29.73], [-2.44, 5.51, 28.57], [-0.13, 8.23, 27.73]], "relaxed_positions_A": [[-8.04, 5.2, 7.68], [-5.78, 1.32, 7.28], [-6.08, 2.6, 8.44], [-7.9, 2.9, 8.32], [-5.73, 7.06, 8.29], [-8.41, 0.12, 8.47], [-5.78, 4.51, 8.79], [-6.0, 6.26, 9.9], [-7.84, 6.03, 9.86], [-5.75, 1.75, 10.03], [-8.21, 3.52, 11.01], [-5.75, 7.82, 10.93], [-6.06, 0.83, 11.73], [-7.82, 0.87, 11.78], [-5.71, 5.17, 11.7], [-8.25, 6.97, 12.6], [-5.72, 2.61, 12.6], [-6.04, 4.36, 13.47], [-7.82, 4.36, 13.47], [-5.72, 8.71, 13.47], [-8.25, 1.74, 14.34], [-5.72, 6.1, 14.34], [-6.04, 7.84, 15.21], [-7.82, 7.84, 15.21], [-5.72, 3.48, 15.21], [-8.25, 5.23, 16.08], [-5.72, 0.87, 16.08], [-6.04, 2.61, 16.95], [-7.82, 2.61, 16.95], [-5.72, 6.97, 16.95], [-8.25, 0.0, 17.83], [-5.72, 4.36, 17.83], [-6.04, 6.1, 18.7], [-7.82, 6.1, 18.7], [-5.72, 1.74, 18.7], [-8.25, 3.48, 19.57], [-5.72, 7.84, 19.57], [-6.04, 0.87, 20.44], [-7.82, 0.87, 20.44], [-5.72, 5.23, 20.44], [-8.28, 6.96, 21.33], [-5.71, 2.61, 21.35], [-6.04, 4.41, 22.18], [-7.8, 4.37, 22.19], [-5.7, 0.02, 22.13], [-8.19, 1.62, 22.84], [-5.7, 6.12, 22.98], [-6.05, 7.79, 23.98], [-7.87, 7.76, 23.88], [-5.76, 3.6, 24.0], [-8.26, 5.59, 24.9], [-5.8, 0.91, 24.63], [-5.91, 2.5, 25.4], [-7.75, 2.66, 25.75], [-5.82, 6.88, 25.52], [-3.91, 5.2, 7.68], [-1.65, 1.32, 7.28], [-1.95, 2.6, 8.44], [-3.77, 2.9, 8.32], [-1.6, 7.06, 8.29], [-4.28, 0.12, 8.47], [-1.65, 4.51, 8.79], [-1.86, 6.26, 9.9], [-3.7, 6.03, 9.86], [-1.62, 1.75, 10.03], [-4.08, 3.52, 11.01], [-1.62, 7.82, 10.93], [-1.93, 0.83, 11.73], [-3.69, 0.87, 11.78], [-1.58, 5.17, 11.7], [-4.12, 6.97, 12.6], [-1.59, 2.61, 12.6], [-1.9, 4.36, 13.47], [-3.69, 4.36, 13.47], [-1.59, 8.71, 13.47], [-4.12, 1.74, 14.34], [-1.59, 6.1, 14.34], [-1.9, 7.84, 15.21], [-3.69, 7.84, 15.21], [-1.59, 3.48, 15.21], [-4.12, 5.23, 16.08], [-1.59, 0.87, 16.08], [-1.9, 2.61, 16.95], [-3.69, 2.61, 16.95], [-1.59, 6.97, 16.95], [-4.12, 0.0, 17.83], [-1.59, 4.36, 17.83], [-1.9, 6.1, 18.7], [-3.69, 6.1, 18.7], [-1.59, 1.74, 18.7], [-4.12, 3.48, 19.57], [-1.59, 7.84, 19.57], [-1.9, 0.87, 20.44], [-3.69, 0.87, 20.44], [-1.59, 5.23, 20.44], [-4.11, 6.97, 21.33], [-1.58, 2.62, 21.38], [-1.89, 4.42, 22.19], [-3.65, 4.36, 22.22], [-1.59, 0.07, 22.17], [-4.07, 1.63, 22.86], [-1.57, 6.11, 22.98], [-1.9, 7.81, 24.04], [-3.71, 7.76, 23.85], [-1.7, 3.57, 24.23], [-4.02, 5.6, 24.96], [-1.76, 0.92, 24.87], [-2.21, 2.49, 25.59], [-3.97, 2.68, 25.87], [-1.7, 6.82, 25.51], [-12.17, 5.2, 7.68], [-9.91, 1.32, 7.28], [-10.21, 2.6, 8.44], [-12.03, 2.9, 8.32], [-9.86, 7.06, 8.29], [-0.14, 0.12, 8.47], [-9.92, 4.51, 8.79], [-10.13, 6.26, 9.9], [-11.97, 6.03, 9.86], [-9.88, 1.75, 10.03], [-12.35, 3.52, 11.01], [-9.89, 7.82, 10.93], [-10.2, 0.83, 11.73], [-11.95, 0.87, 11.78], [-9.84, 5.17, 11.7], [-12.38, 6.97, 12.6], [-9.86, 2.61, 12.6], [-10.17, 4.36, 13.47], [-11.96, 4.36, 13.47], [-9.86, 8.71, 13.47], [-12.38, 1.74, 14.34], [-9.86, 6.1, 14.34], [-10.17, 7.84, 15.21], [-11.96, 7.84, 15.21], [-9.86, 3.48, 15.21], [-12.38, 5.23, 16.08], [-9.86, 0.87, 16.08], [-10.17, 2.61, 16.95], [-11.96, 2.61, 16.95], [-9.86, 6.97, 16.95], [-12.38, 0.0, 17.83], [-9.86, 4.36, 17.83], [-10.17, 6.1, 18.7], [-11.96, 6.1, 18.7], [-9.86, 1.74, 18.7], [-12.38, 3.48, 19.57], [-9.86, 7.84, 19.57], [-10.17, 0.87, 20.44], [-11.96, 0.87, 20.44], [-9.86, 5.23, 20.44], [-12.38, 7.0, 21.34], [-9.84, 2.62, 21.33], [-10.17, 4.39, 22.21], [-11.95, 4.33, 22.25], [-9.85, 0.04, 22.15], [0.01, 1.66, 23.0], [-9.86, 6.11, 22.99], [-10.22, 7.85, 24.05], [-12.04, 7.85, 23.84], [-9.84, 3.57, 23.99], [-12.26, 5.5, 24.85], [-9.93, 0.88, 24.76], [-9.59, 2.5, 25.47], [-10.77, 3.01, 26.67], [-10.1, 6.82, 25.51], [-10.71, 1.75, 48.65], [-8.64, 3.42, 47.78], [-6.57, 1.71, 46.7], [-10.64, 3.88, 44.84], [-8.56, 1.23, 43.86], [-6.48, 3.87, 42.86], [-10.62, 1.7, 41.07], [-8.56, 3.41, 40.08], [-6.48, 1.69, 39.07], [-10.62, 3.87, 37.29], [-8.56, 1.23, 36.29], [-6.48, 3.87, 35.29], [-10.62, 1.7, 33.5], [-8.56, 3.41, 32.51], [-6.47, 1.64, 31.5], [-10.45, 3.92, 29.89], [-8.5, 1.3, 28.82], [-6.36, 3.92, 28.03], [-4.51, 1.75, 48.65], [-2.44, 3.42, 47.78], [-0.37, 1.71, 46.7], [-4.44, 3.88, 44.84], [-2.36, 1.23, 43.86], [-0.28, 3.87, 42.86], [-4.42, 1.7, 41.07], [-2.36, 3.41, 40.08], [-0.28, 1.69, 39.07], [-4.42, 3.87, 37.29], [-2.36, 1.23, 36.29], [-0.28, 3.87, 35.29], [-4.42, 1.7, 33.5], [-2.36, 3.41, 32.51], [-0.25, 1.71, 31.51], [-4.27, 3.87, 29.88], [-2.21, 1.14, 28.58], [-0.15, 3.81, 27.63], [-10.71, 6.11, 48.65], [-8.64, 7.78, 47.78], [-6.57, 6.06, 46.7], [-10.64, 8.23, 44.84], [-8.56, 5.58, 43.86], [-6.48, 8.22, 42.86], [-10.62, 6.05, 41.07], [-8.56, 7.76, 40.08], [-6.48, 6.05, 39.07], [-10.62, 8.23, 37.29], [-8.56, 5.58, 36.29], [-6.48, 8.22, 35.29], [-10.62, 6.05, 33.5], [-8.56, 7.76, 32.51], [-6.46, 6.06, 31.52], [-10.58, 8.23, 29.67], [-8.57, 5.68, 28.75], [-6.49, 8.38, 27.74], [-4.51, 6.11, 48.65], [-2.44, 7.78, 47.78], [-0.37, 6.06, 46.7], [-4.44, 8.23, 44.84], [-2.36, 5.58, 43.86], [-0.28, 8.22, 42.86], [-4.42, 6.05, 41.07], [-2.36, 7.76, 40.08], [-0.28, 6.05, 39.07], [-4.42, 8.23, 37.29], [-2.36, 5.58, 36.29], [-0.28, 8.22, 35.29], [-4.42, 6.05, 33.5], [-2.36, 7.76, 32.51], [-0.32, 6.03, 31.47], [-4.44, 8.27, 29.66], [-2.3, 5.48, 28.7], [-0.13, 8.21, 27.66]], "largest_force_eV_per_A": 0.062}, "notes_on_the_results": {"warnings": ["The joined cell has rearranged, moving an atom of O in PbTiO₃ by 1.6 Å, and another search could end elsewhere.", "Alone, the slab of PbTiO₃ has rearranged, moving an atom of O by 1.6 Å, much as in the joined cell. Its bare levels are that slab's, and the work is measured against it."]}, "run_times": ["structure search with the learned potential PET-MAD and D3 (237 atoms): 1,050 s on 16 vCPUs (AMD EPYC).", "r²SCAN+rVV10 potentials and edges of a bulk crystal in our DFT code, 2 runs (3 to 5 atoms): 4 s each on 16 vCPUs (AMD EPYC).", "HSE06 band edges of a bulk crystal in our DFT code, 2 runs (3 to 5 atoms): 7 to 10 s each on 16 vCPUs (AMD EPYC).", "r²SCAN+rVV10 relaxation of a slab in our DFT code, 5 runs (72 to 237 atoms): 117 to 3,134 s each on 16 vCPUs (AMD EPYC, Intel Xeon).", "r²SCAN+rVV10 single point of a slab in our DFT code, 2 runs (237 atoms): 424 to 860 s each on 60 vCPUs (AMD EPYC, Intel Xeon).", "r²SCAN+rVV10 single point of a slab in our DFT code, 3 runs (72 to 165 atoms): 73 to 170 s each on 16 vCPUs (AMD EPYC, Intel Xeon)."]}